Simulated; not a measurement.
{"material": "Fm-3m NdN(100) on Fm-3m PbSe(110)", "family": "junctions of semiconductors and insulators", "design": {"substrate": "PbSe", "film": "NdN", "fit": 1}, "method": "One abrupt interface between two stoichiometric slabs in vacuum, at 0 K, with the film strained to the substrate. Indices are on the axes of each space group's standard setting. Each crystal was relaxed beforehand in r²SCAN+rVV10 in VASP. The learned potential PET-MAD ranked its faces and endings, and with D3 chose the arrangement, and but for magnetic metals and some other magnets set the film's thinning and inner displacements and each slab's far face, which DFT holds as they are. r²SCAN+rVV10 in our DFT code (PAW, 480 eV, dipole correction) relaxed up to 6 Å on each side of the interface, and the same atoms of each slab alone, for up to three pairs of endings. The values are those of the pair with the highest work of separation less the cost of its two cuts, which is the potential's less what the bare slabs gain in DFT. Band edges are those of the unstrained bulk crystals in HSE06, plus any spin–orbit shift, lined up by the atoms' potentials in each slab's middle, and followed to the interface along any field there. The spin–orbit shifts of PbSe and NdN are HSE06's own, on that build. They're how far the whole zone's edges move, against the mean potential, when the coupling is turned on.", "check_against_measurements": {"summary": "The valence offsets were compared with published measurements on 103 pairs, whatever face was measured, and the conduction offsets on 40, many of them derived from measured gaps. They were 0.91 and 0.93 eV off (root mean square). Half of the valence offsets were within 0.38 eV, but 19 missed by over 1 eV, and the worst by 3.9 eV. Sorted afterwards, those with a face that is said to be made neutral by a partly filled plane, or with a warning of a field, did no better than predicting no change, and those with a gap of over 6 eV were about 1.2 eV off. The work and the dipole are unchecked. About a fifth of the library was added after this comparison: most of its magnets, ordered alloys and semimetals, every crystal of over 24 atoms, and those with Pr, Nd or a noble gas.", "properties": {"valence offset": {"bar": "missed, with a mean error in a change of 0.92 eV, against a bar of 0.35 and 1.76 for predicting no change", "least_change_taken_as_resolved": "0.95 eV"}, "conduction offset": {"bar": "missed, with a mean error in a change of 0.70 eV, against a bar of 0.35 and 1.42 for predicting no change", "least_change_taken_as_resolved": "0.95 eV"}}}, "known_limit": "Our DFT code often warns that a k-mesh, which is shifted off Γ, lacks the crystal's symmetry. For 107 bulk crystals with that warning, the HSE06 gaps were within 0.1 eV of VASP's. Its effect on the slabs is untested.", "warnings": ["The 4f electrons of Nd are held in the core, as for a trivalent atom, by pslibrary's PAW files with an added f projector that was set by agreement with VASP.", "In real NdN, 4f levels can lie inside this gap, which may then be narrower, and neither code has them.", "Nothing tests how far the two crystals would react in time, or whether this interface could be grown. Other faces, endings or oxygen contents can give very different values."], "caution": "Some of these results are doubtful; see the notes after them.", "substrate": {"formula": "PbSe", "space_group": "Fm-3m", "lattice_lengths_A": [6.145, 6.145, 6.145], "face": "(110)", "cells_in_the_ending": 1, "outer_planes_before_relaxing": "PbSe, PbSe at 2.2 Å", "on_the_relaxed_bare_face": "each element's outermost atom lies at a depth of 0.0 Å for Se and 0.0 Å for Pb", "hse06_gap_eV": 0.15, "r2scan_rvv10_gap_without_spin_orbit_coupling_eV": 0.57, "spin_orbit_coupling_included": true, "bare_ionisation_energy_eV": 4.62, "bare_electron_affinity_eV": 4.47}, "film": {"formula": "NdN", "space_group": "Fm-3m", "lattice_lengths_A": [5.144, 5.144, 5.144], "face": "(100)", "cells_in_the_ending": 1, "outer_planes_before_relaxing": "NdN, NdN at 2.6 Å", "on_the_relaxed_bare_face": "each element's outermost atom lies at a depth of 0.0 Å for Nd and 0.1 Å for N", "note": "The lattice lengths are the unstrained crystal's, and the bare levels the strained film's.", "hse06_gap_eV": 0.53, "r2scan_rvv10_gap_without_spin_orbit_coupling_eV": 0.09, "spin_orbit_coupling_included": true, "bare_ionisation_energy_eV": 3.73, "bare_electron_affinity_eV": 3.2}, "fit": "6 cells of NdN(100) on 3 of PbSe(110), with [011] along [1-1-2], in 80.1 Å² and 174 atoms; the film is strained by +3.5% and −2.5% in the plane and −0.1% along its normal", "values": {"valence_offset_eV": -0.23, "conduction_offset_eV": 0.14, "work_of_separation_J_per_m2": 0.73, "shortest_distance_across_A": 2.39, "interface_dipole_eV": -1.13, "alignment": "between types I and II, as the two conduction edges are nearly level"}, "standard_errors": {}, "definitions": {"valence_offset_eV": "The film's valence edge less the substrate's.", "conduction_offset_eV": "The film's conduction edge less the substrate's.", "work_of_separation_J_per_m2": "The energy to part the interface into two relaxed slabs, with the film still strained.", "shortest_distance_across_A": "The shortest distance between an atom of the substrate and one of the film.", "interface_dipole_eV": "How far joining raises the film's levels against the substrate's, from where a common vacuum level puts them."}, "search": ["the learned potential PET-MAD, with D3's dispersion, relaxed 32 placings, and has a work of separation of 0.84 J/m² for this one", "PbSe ends, before relaxing and in one cell of its face, in PbSe, PbSe at 2.2 Å", "NdN ends, before relaxing and in one cell of its face, in NdN, NdN at 2.6 Å", "the potential has no spin, and was given La in place of Nd"], "other_endings": [], "bonding": "shortest distance across 2.39 Å (N–Pb, the film's atom first); contacts within 1.17 times their covalent radii and 0.7 Å of both atoms' shortest: N–Pb 1.2 per nm² at 2.39 Å, Nd–Se 5.0 per nm² at 3.05–3.38 Å, Nd–Pb 5.0 per nm² at 3.62–3.63 Å", "structure": {"cell_A": [[4.345, 6.145, 0.0], [-8.69, 6.145, 0.0], [0.0, 0.0, 60.48]], "symbols": "Pb Se Pb Se Pb Se Pb Se Pb Se Pb Se Pb Se Pb Se Pb Se Pb Se Pb Se Pb Se Pb Se Pb Se Pb Se Pb Se Pb Se Pb Se Pb Se Pb Se Pb Se Pb Se Pb Se Pb Se Pb Se Pb Se Pb Se Pb Se Pb Se Pb Se Pb Se Pb Se Pb Se Nd N Nd N Nd N Nd N Nd N Nd N Nd N Nd N Nd N Nd N Nd N Nd N Nd N Nd N Nd N Nd N Nd N Nd N Nd N Nd N Nd N Nd N Nd N Nd N Nd N Nd N Nd N Nd N Nd N Nd N Nd N Nd N Nd N Nd N Nd N Nd N Nd N Nd N Nd N Nd N Nd N Nd N Nd N Nd N Nd N Nd N Nd N Nd N Nd N Nd N Nd N Nd N Nd N Nd N", "substrate_atoms": 66, "positions_from_the_learned_potential_A": [[-4.34, 6.34, 7.6], [-4.35, 9.13, 7.57], [-2.18, 9.23, 9.51], [-2.17, 6.14, 9.53], [-4.34, 6.17, 11.92], [-4.34, 9.18, 11.92], [-2.17, 9.22, 14.0], [-2.17, 6.14, 14.0], [-4.35, 6.14, 16.17], [-4.35, 9.22, 16.17], [-2.17, 9.22, 18.34], [-2.17, 6.14, 18.34], [-4.35, 6.14, 20.52], [-4.35, 9.22, 20.52], [-2.17, 9.22, 22.69], [-2.17, 6.14, 22.69], [-4.34, 6.15, 24.84], [-4.35, 9.2, 24.82], [-2.17, 9.22, 27.03], [-2.09, 6.17, 27.04], [-4.34, 6.16, 29.55], [-4.35, 9.2, 29.09], [0.0, 0.2, 7.6], [-0.0, 2.99, 7.57], [2.17, 3.08, 9.51], [-6.52, 6.14, 9.53], [0.0, 0.03, 11.92], [0.0, 3.04, 11.92], [2.17, 3.07, 14.0], [-6.52, 6.14, 14.0], [0.0, 0.0, 16.17], [0.0, 3.07, 16.17], [2.17, 3.07, 18.34], [-6.52, 6.14, 18.34], [0.0, 0.0, 20.52], [0.0, 3.07, 20.52], [2.17, 3.07, 22.69], [-6.52, 6.14, 22.69], [-8.66, 6.15, 24.81], [-0.0, 3.06, 24.81], [2.08, 3.0, 27.17], [-6.6, 6.13, 27.03], [-4.3, 12.13, 29.03], [-0.01, 3.07, 29.23], [0.0, 6.34, 7.6], [-0.0, 9.13, 7.57], [-2.18, 3.08, 9.51], [2.17, 6.14, 9.53], [0.0, 6.17, 11.92], [0.0, 9.18, 11.92], [-2.17, 3.07, 14.0], [2.17, 6.14, 14.0], [0.0, 6.14, 16.17], [-4.35, 3.07, 16.17], [-2.17, 3.07, 18.34], [2.17, 6.14, 18.34], [0.0, 6.14, 20.52], [-4.35, 3.07, 20.52], [-2.17, 3.07, 22.69], [2.17, 6.14, 22.69], [-0.03, 6.16, 24.81], [0.0, 9.21, 24.82], [-2.09, 3.15, 27.17], [2.18, 6.15, 27.19], [-0.03, 6.33, 29.04], [-4.35, 3.1, 29.09], [1.09, 4.61, 52.91], [3.62, 5.12, 52.8], [3.62, 5.12, 50.34], [1.08, 4.62, 50.44], [1.08, 4.61, 47.69], [3.62, 5.13, 47.69], [3.62, 5.13, 45.12], [1.08, 4.61, 45.12], [1.08, 4.61, 42.55], [3.62, 5.13, 42.55], [3.62, 5.13, 39.98], [1.08, 4.61, 39.98], [1.08, 4.61, 37.41], [3.62, 5.13, 37.41], [3.59, 5.14, 34.75], [1.09, 4.63, 34.7], [1.06, 4.57, 32.07], [3.6, 5.18, 32.3], [-4.71, 8.71, 52.91], [-2.17, 9.22, 52.8], [-2.17, 9.22, 50.34], [-4.71, 8.72, 50.44], [-4.71, 8.71, 47.69], [-2.17, 9.22, 47.69], [-2.17, 9.22, 45.12], [-4.71, 8.71, 45.12], [-4.71, 8.71, 42.55], [-2.17, 9.22, 42.55], [-2.17, 9.22, 39.98], [-4.71, 8.71, 39.98], [-4.71, 8.71, 37.41], [-2.17, 9.22, 37.41], [-2.17, 9.22, 34.78], [-4.71, 8.69, 34.72], [-4.72, 8.77, 32.12], [-2.17, 9.23, 32.39], [-1.81, 6.66, 52.91], [0.72, 7.17, 52.8], [0.72, 7.17, 50.34], [-1.81, 6.67, 50.44], [-1.81, 6.66, 47.69], [0.72, 7.17, 47.69], [0.72, 7.17, 45.12], [-1.81, 6.66, 45.12], [-1.81, 6.66, 42.55], [0.72, 7.17, 42.55], [0.72, 7.17, 39.98], [-1.81, 6.66, 39.98], [-1.81, 6.66, 37.41], [0.72, 7.17, 37.41], [0.74, 7.15, 34.75], [-1.84, 6.66, 34.68], [-1.78, 6.68, 32.19], [0.74, 7.13, 32.31], [-1.09, 1.54, 52.91], [1.45, 2.05, 52.8], [1.45, 2.05, 50.34], [-1.09, 1.55, 50.44], [-1.09, 1.54, 47.69], [1.45, 2.05, 47.69], [1.45, 2.05, 45.12], [-1.09, 1.54, 45.12], [-1.09, 1.54, 42.55], [1.45, 2.05, 42.55], [1.45, 2.05, 39.98], [-1.09, 1.54, 39.98], [-1.09, 1.54, 37.41], [1.45, 2.05, 37.41], [1.44, 2.06, 34.76], [-1.1, 1.54, 34.7], [-1.06, 1.58, 32.08], [-7.22, 8.17, 32.37], [-6.88, 5.64, 52.91], [-4.34, 6.15, 52.8], [-4.34, 6.15, 50.34], [-6.88, 5.64, 50.44], [-6.88, 5.64, 47.69], [-4.35, 6.15, 47.69], [-4.35, 6.15, 45.12], [-6.88, 5.64, 45.12], [-6.88, 5.64, 42.55], [-4.35, 6.15, 42.55], [-4.35, 6.15, 39.98], [-6.88, 5.64, 39.98], [-6.88, 5.64, 37.41], [-4.35, 6.15, 37.41], [-4.35, 6.15, 34.74], [-6.86, 5.65, 34.68], [-6.92, 5.61, 32.19], [-4.35, 6.16, 31.98], [-3.98, 3.59, 52.91], [-1.45, 4.1, 52.8], [-1.45, 4.1, 50.34], [-3.99, 3.59, 50.44], [-3.98, 3.59, 47.69], [-1.45, 4.1, 47.69], [-1.45, 4.1, 45.12], [-3.98, 3.59, 45.12], [-3.98, 3.59, 42.55], [-1.45, 4.1, 42.55], [-1.45, 4.1, 39.98], [-3.98, 3.59, 39.98], [-3.98, 3.59, 37.41], [-1.45, 4.1, 37.41], [-1.45, 4.09, 34.76], [-3.99, 3.62, 34.72], [-3.97, 3.53, 32.13], [-1.47, 4.14, 32.37]], "relaxed_positions_A": [[-4.34, 6.34, 7.6], [-4.35, 9.13, 7.57], [-2.18, 9.23, 9.51], [-2.17, 6.14, 9.53], [-4.34, 6.17, 11.92], [-4.34, 9.18, 11.92], [-2.17, 9.22, 14.0], [-2.17, 6.14, 14.0], [-4.35, 6.14, 16.17], [-4.35, 9.22, 16.17], [-2.17, 9.22, 18.34], [-2.17, 6.14, 18.34], [-4.35, 6.14, 20.52], [-4.35, 9.22, 20.52], [-2.17, 9.22, 22.69], [-2.17, 6.14, 22.69], [-4.34, 6.15, 24.84], [-4.36, 9.2, 24.8], [-2.18, 9.22, 27.0], [-2.08, 6.17, 27.09], [-4.35, 6.16, 29.47], [-4.35, 9.18, 29.05], [0.0, 0.2, 7.6], [-0.0, 2.99, 7.57], [2.17, 3.08, 9.51], [-6.52, 6.14, 9.53], [0.0, 0.03, 11.92], [0.0, 3.04, 11.92], [2.17, 3.07, 14.0], [-6.52, 6.14, 14.0], [0.0, 0.0, 16.17], [0.0, 3.07, 16.17], [2.17, 3.07, 18.34], [-6.52, 6.14, 18.34], [0.0, 0.0, 20.52], [0.0, 3.07, 20.52], [2.17, 3.07, 22.69], [-6.52, 6.14, 22.69], [-8.66, 6.14, 24.78], [0.0, 3.07, 24.79], [2.07, 2.98, 27.16], [-6.6, 6.11, 27.07], [-4.37, 12.13, 29.02], [-0.01, 3.05, 29.21], [0.0, 6.34, 7.6], [-0.0, 9.13, 7.57], [-2.18, 3.08, 9.51], [2.17, 6.14, 9.53], [0.0, 6.17, 11.92], [0.0, 9.18, 11.92], [-2.17, 3.07, 14.0], [2.17, 6.14, 14.0], [0.0, 6.14, 16.17], [-4.35, 3.07, 16.17], [-2.17, 3.07, 18.34], [2.17, 6.14, 18.34], [0.0, 6.14, 20.52], [-4.35, 3.07, 20.52], [-2.17, 3.07, 22.69], [2.17, 6.14, 22.69], [-0.03, 6.16, 24.79], [0.01, 9.22, 24.8], [-2.07, 3.16, 27.15], [2.18, 6.14, 27.15], [0.05, 6.35, 29.04], [-4.34, 3.1, 29.04], [1.09, 4.62, 52.69], [3.62, 5.13, 52.58], [3.62, 5.13, 50.11], [1.08, 4.63, 50.21], [1.08, 4.62, 47.46], [3.62, 5.13, 47.46], [3.62, 5.13, 44.89], [1.08, 4.62, 44.89], [1.08, 4.62, 42.32], [3.62, 5.13, 42.32], [3.62, 5.13, 39.75], [1.08, 4.62, 39.75], [1.08, 4.62, 37.18], [3.62, 5.13, 37.18], [3.59, 5.13, 34.61], [1.1, 4.62, 34.57], [1.04, 4.58, 32.04], [3.64, 5.18, 32.18], [-4.71, 8.72, 52.69], [-2.17, 9.23, 52.58], [-2.17, 9.23, 50.11], [-4.71, 8.72, 50.21], [-4.71, 8.72, 47.46], [-2.18, 9.23, 47.46], [-2.18, 9.23, 44.89], [-4.71, 8.72, 44.89], [-4.71, 8.72, 42.32], [-2.18, 9.23, 42.32], [-2.18, 9.23, 39.75], [-4.71, 8.72, 39.75], [-4.71, 8.72, 37.18], [-2.18, 9.23, 37.18], [-2.18, 9.23, 34.63], [-4.71, 8.7, 34.61], [-4.71, 8.78, 32.04], [-2.17, 9.24, 32.27], [-1.81, 6.67, 52.69], [0.72, 7.18, 52.58], [0.72, 7.18, 50.11], [-1.81, 6.67, 50.21], [-1.81, 6.67, 47.46], [0.72, 7.18, 47.46], [0.72, 7.18, 44.89], [-1.81, 6.67, 44.89], [-1.81, 6.67, 42.32], [0.72, 7.18, 42.32], [0.72, 7.18, 39.75], [-1.81, 6.67, 39.75], [-1.81, 6.67, 37.18], [0.72, 7.18, 37.18], [0.75, 7.18, 34.61], [-1.84, 6.66, 34.56], [-1.78, 6.69, 32.16], [0.71, 7.14, 32.18], [-1.09, 1.55, 52.69], [1.45, 2.06, 52.58], [1.45, 2.06, 50.11], [-1.09, 1.55, 50.21], [-1.09, 1.55, 47.46], [1.45, 2.06, 47.46], [1.45, 2.06, 44.89], [-1.09, 1.55, 44.89], [-1.09, 1.55, 42.32], [1.45, 2.06, 42.32], [1.45, 2.06, 39.75], [-1.09, 1.55, 39.75], [-1.09, 1.55, 37.18], [1.45, 2.06, 37.18], [1.45, 2.08, 34.61], [-1.11, 1.54, 34.57], [-1.05, 1.58, 32.04], [-7.22, 8.16, 32.26], [-6.88, 5.65, 52.69], [-4.35, 6.15, 52.58], [-4.35, 6.16, 50.11], [-6.88, 5.65, 50.21], [-6.88, 5.64, 47.46], [-4.35, 6.16, 47.46], [-4.35, 6.16, 44.89], [-6.88, 5.64, 44.89], [-6.88, 5.64, 42.32], [-4.35, 6.16, 42.32], [-4.35, 6.16, 39.75], [-6.88, 5.64, 39.75], [-6.88, 5.64, 37.18], [-4.35, 6.16, 37.18], [-4.35, 6.16, 34.64], [-6.85, 5.65, 34.56], [-6.92, 5.62, 32.16], [-4.34, 6.17, 31.87], [-3.98, 3.6, 52.69], [-1.45, 4.11, 52.58], [-1.45, 4.11, 50.11], [-3.99, 3.6, 50.21], [-3.99, 3.6, 47.46], [-1.45, 4.11, 47.46], [-1.45, 4.11, 44.89], [-3.99, 3.6, 44.89], [-3.99, 3.6, 42.32], [-1.45, 4.11, 42.32], [-1.45, 4.11, 39.75], [-3.99, 3.6, 39.75], [-3.99, 3.6, 37.18], [-1.45, 4.11, 37.18], [-1.46, 4.09, 34.61], [-3.98, 3.61, 34.61], [-3.99, 3.53, 32.04], [-1.46, 4.17, 32.26]], "largest_force_eV_per_A": 0.025}, "notes_on_the_results": {"warnings": ["Spin–orbit coupling may close or invert PbSe's gap, so its edges may be out by a few tenths of an eV.", "The comparison with measurements had no search of the whole zone, and took every spin–orbit shift from r²SCAN, so it doesn't test how the edges of PbSe and NdN are found here."]}, "run_times": ["structure search with the learned potential PET-MAD and D3 (174 atoms): 208 s on 16 vCPUs (AMD EPYC).", "r²SCAN+rVV10 potentials and edges of a bulk crystal in our DFT code, 2 runs (2 atoms): 4 to 6 s each on 16 vCPUs (AMD EPYC, Intel Xeon).", "HSE06 band edges of a bulk crystal in our DFT code (2 atoms): 6 s on 16 vCPUs (AMD EPYC).", "HSE06 band edges of a bulk crystal in our DFT code (2 atoms): 11 s on 16 vCPUs (Intel Xeon).", "r²SCAN+rVV10 relaxation of a slab in our DFT code, 3 runs (66 to 174 atoms): 56 to 1,645 s each on 16 vCPUs (Intel Xeon).", "r²SCAN+rVV10 single point of a slab in our DFT code, 3 runs (66 to 174 atoms): 40 to 479 s each on 16 vCPUs (Intel Xeon).", "HSE06 band edges of PbSe, at listed points and over the zone, in our DFT code (2 atoms): 9 s on 16 vCPUs (Intel Xeon).", "HSE06 band edges of PbSe over the zone, without and with spin–orbit coupling, each started from r²SCAN, in our DFT code (2 atoms): 41 s on 16 vCPUs (Intel Xeon).", "HSE06 band edges of NdN, at listed points and over the zone, in our DFT code (2 atoms): 11 s on 16 vCPUs (AMD EPYC).", "HSE06 band edges of NdN over the zone, without and with spin–orbit coupling, each started from r²SCAN, in our DFT code (2 atoms): 56 s on 16 vCPUs (Intel Xeon)."]}